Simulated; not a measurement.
{"material": "Fm-3m Co₂FeAl(110) on F-43m GaN(110)", "family": "metals on semiconductors and insulators", "design": {"substrate": "GaN F-43m", "film": "Co2FeAl", "fit": 1}, "method": "One abrupt interface between two stoichiometric slabs in vacuum, at 0 K, with the film strained to the substrate. Each crystal was relaxed beforehand in r²SCAN+rVV10 in VASP. The learned potential PET-MAD ranked its faces and endings, and with D3 chose the arrangement, and but for a ferromagnet set the film's thinning and inner displacements and each slab's far face, which DFT holds as they are. r²SCAN+rVV10 in our DFT code (PAW, 480 eV, dipole correction) relaxed up to 6 Å on each side of the interface, and the same atoms of each slab alone, for up to three pairs of endings. The values are those of the pair with the highest work of separation less what its two cuts cost in the potential. Band edges are those of the unstrained bulk crystals in HSE06, plus any spin–orbit shift from r²SCAN in VASP, lined up by the atoms' potentials in each slab's middle, and followed to the interface along any field there.", "check_against_measurements": {"summary": "The barriers were compared with published measurements on 249 pairs, whatever face was measured and with a pair's two barriers related by its measured gap, and were 0.45 eV off for electrons and 0.53 for holes (root mean square), with the largest misses on wide gaps. Their differences between two substrates under one metal beat predicting none, though for electrons only narrowly without the gaps of over 5 eV, but those between two metals on one substrate didn't: they were 0.44 eV off against 0.38, though 70% of those measured at 0.2 eV or more had the right sign. The works were compared with those of 62 pairs, mostly from liquid drops on ceramics or glass and then raised by 28% (the median by which the solid metals' calculated surface energies exceed their liquids' measured surface tensions), and were 0.76 J/m² too high on average, most of all on nitrides, SiC and diamond, and their differences were worse than predicting none (1.04 against 0.54 J/m²). The dipole is unchecked. Where two metals' barriers were calculated to differ by 0.65 eV or more, the measured difference was typically a third of that, so a ranking of metals is the calculation's, and may not hold in real contacts. The 25 electron barriers that were calculated at 0.6 eV or less, with 1.5 eV or more for holes, were 0.5 eV too low on average. About a fifth of the library was added after this comparison: most of its magnets, ordered alloys and semimetals, every crystal of over 24 atoms, and those with Pr, Nd or a noble gas. Eleven electron barriers with those metals, seven of them Cr's, were then 0.77 eV off, or 0.43 without Cr on BN, which was 2.2 eV too low. Three more were stopped unfinished.", "properties": {"electron barrier": {"bar": "missed, with an error in a change of substrate of 0.63 eV, against a bar of 0.40 and 1.31 for predicting no change", "least_change_taken_as_resolved": "0.65 eV"}, "hole barrier": {"bar": "missed, with an error in a change of substrate of 0.80 eV, against a bar of 0.40 and 1.71 for predicting no change", "least_change_taken_as_resolved": "0.8 eV"}}, "failed": {"a barrier's change between two metals on one substrate": "an error of 0.44 eV, against a bar of 0.40 and 0.38 for predicting no change", "work of separation": "an error in a change of 1.04 J/m², against a bar of 0.45 and 0.54 for predicting no change"}}, "known_limit": "Against measurements of liquid metals on crystals with a gap, this method's works of separation did worse than predicting no change. They are those of ideal, clean faces, and can be many times the measured ones, above all on diamond, SiC and nitrides. Our DFT code often warns that a k-mesh, which is shifted off Γ, lacks the crystal's symmetry. For 107 bulk crystals with that warning, the HSE06 gaps were within 0.1 eV of VASP's. Its effect on the slabs is untested.", "warnings": ["Nothing tests whether the two crystals would react, or whether this interface could be grown. Other faces, endings or oxygen contents can give very different values."], "substrate": {"formula": "GaN", "space_group": "F-43m", "lattice_lengths_A": [4.497, 4.497, 4.497], "face": "(110)", "cells_in_the_ending": 1, "outer_planes_before_relaxing": "GaN, GaN at 1.6 Å", "hse06_gap_eV": 3.0, "spin_orbit_coupling_included": true, "bare_ionisation_energy_eV": 6.66, "bare_electron_affinity_eV": 3.66}, "film": {"formula": "Co2FeAl", "space_group": "Fm-3m", "lattice_lengths_A": [5.644, 5.644, 5.644], "face": "(110)", "cells_in_the_ending": 1, "outer_planes_before_relaxing": "Co₂FeAl, Co₂FeAl at 2.0 Å", "bare_work_function_eV": 4.87}, "fit": "2 cells of Co₂FeAl(110) on 3 of GaN(110), with [001] along [1-1-2], in 42.9 Å² and 120 atoms; the film is strained by −2.4% and −2.4% in the plane and +2.7% along its normal", "values": {"electron_barrier_eV": 0.94, "hole_barrier_eV": 2.06, "work_of_separation_J_per_m2": 2.2, "shortest_distance_across_A": 1.95, "interface_dipole_eV": 0.26}, "standard_errors": {}, "definitions": {"electron_barrier_eV": "The substrate's conduction edge less the Fermi level.", "hole_barrier_eV": "The Fermi level less the substrate's valence edge.", "work_of_separation_J_per_m2": "The energy to part the interface into two relaxed slabs, with the film still strained.", "shortest_distance_across_A": "The shortest distance between an atom of the substrate and one of the film.", "interface_dipole_eV": "How far joining raises the film's levels against the substrate's, from where a common vacuum level puts them."}, "search": ["the learned potential PET-MAD, with D3's dispersion, relaxed 32 placings, and has a work of separation of 2.05 J/m² for this one", "GaN ends, before relaxing and in one cell of its face, in GaN, GaN at 1.6 Å", "Co₂FeAl ends, before relaxing and in one cell of its face, in Co₂FeAl, Co₂FeAl at 2.0 Å", "the potential has no spin, and was given Ni in place of Co and Cr in place of Fe", "in the search, ferromagnetic Co₂FeAl kept its bulk's structure throughout"], "other_endings": [], "bonding": "shortest distance across 1.95 Å (Fe–N, the film's atom first); contacts within 1.17 times their covalent radii and 0.7 Å of both atoms' shortest: Fe–N 2.3 per nm² at 1.95 Å, Al–N 4.7 per nm² at 2.12–2.17 Å, Co–N 4.7 per nm² at 2.17 Å, Co–Ga 9.3 per nm² at 2.37–2.65 Å, Al–Ga 4.7 per nm² at 2.48–2.50 Å, Fe–Ga 4.7 per nm² at 2.67–2.73 Å", "structure": {"cell_A": [[3.18, 4.497, 0.0], [-6.359, 4.497, 0.0], [0.0, 0.0, 43.2]], "symbols": "Ga N Ga N Ga N Ga N Ga N Ga N Ga N Ga N Ga N Ga N Ga N Ga N Ga N Ga N Ga N Ga N Ga N Ga N Ga N Ga N Ga N Ga N Ga N Ga N Ga N Ga N Ga N Ga N Ga N Ga N Ga N Ga N Ga N Ga N Ga N Ga N Co Co Fe Al Co Co Fe Al Co Co Fe Al Co Co Fe Al Co Co Fe Al Co Co Fe Al Co Co Fe Al Co Co Fe Al Co Co Fe Al Co Co Fe Al Co Co Fe Al Co Co Fe Al", "substrate_atoms": 72, "positions_from_the_learned_potential_A": [[-1.59, 6.96, 6.97], [-3.18, 3.36, 6.74], [-3.18, 4.51, 8.3], [-1.59, 5.61, 8.34], [-1.59, 6.75, 9.95], [-3.18, 7.88, 9.92], [-3.18, 4.5, 11.52], [-1.59, 5.62, 11.52], [-1.59, 6.74, 13.11], [-3.18, 7.87, 13.11], [-0.0, 4.5, 14.7], [-1.59, 5.62, 14.7], [-1.59, 6.74, 16.29], [-3.18, 3.37, 16.29], [-3.18, 4.5, 17.88], [-1.59, 5.62, 17.88], [-1.59, 6.74, 19.45], [-3.18, 7.86, 19.46], [-3.19, 4.51, 21.0], [-1.59, 5.61, 21.05], [-1.62, 6.76, 22.62], [-3.21, 7.84, 22.6], [-3.15, 4.33, 24.12], [-1.66, 5.69, 24.23], [1.59, 2.47, 6.97], [-3.18, 7.86, 6.74], [0.0, 0.02, 8.3], [-4.77, 5.61, 8.34], [1.59, 2.26, 9.95], [0.0, 3.38, 9.92], [0.0, 0.0, 11.52], [-4.77, 5.62, 11.52], [1.59, 2.25, 13.11], [0.0, 3.37, 13.11], [-3.18, 4.5, 14.7], [-4.77, 5.62, 14.7], [1.59, 2.25, 16.29], [-3.18, 7.87, 16.29], [0.0, 0.0, 17.88], [-4.77, 5.62, 17.88], [-4.77, 6.74, 19.47], [0.0, 3.37, 19.47], [3.17, 4.49, 21.03], [-4.78, 5.62, 21.09], [-4.78, 6.71, 22.72], [0.02, 3.39, 22.65], [-3.21, 8.92, 24.18], [-4.74, 5.5, 24.29], [-1.59, 2.47, 6.97], [0.0, 3.36, 6.74], [0.0, 4.51, 8.3], [1.59, 5.61, 8.34], [-1.59, 2.26, 9.95], [-3.18, 3.38, 9.92], [-0.0, 4.5, 11.52], [-1.59, 1.12, 11.52], [-1.59, 2.25, 13.11], [-3.18, 3.37, 13.11], [3.18, 4.5, 14.7], [1.59, 5.62, 14.7], [-1.59, 2.25, 16.29], [-0.0, 3.37, 16.29], [-0.0, 4.5, 17.88], [-1.59, 1.12, 17.88], [-1.59, 2.25, 19.45], [-3.18, 3.37, 19.45], [0.01, 4.51, 21.02], [-1.58, 1.13, 21.05], [-1.55, 2.27, 22.62], [-3.18, 3.32, 22.54], [-0.01, 4.69, 24.07], [-1.55, 1.18, 24.18], [0.8, 4.54, 36.46], [-0.79, 2.29, 36.46], [-1.58, 4.54, 36.46], [-3.17, 2.29, 36.46], [-2.38, 3.42, 34.41], [-0.79, 5.66, 34.41], [-1.58, 1.17, 34.41], [0.01, 3.42, 34.41], [0.8, 4.54, 32.36], [-0.79, 2.29, 32.36], [-1.58, 4.54, 32.36], [-3.17, 2.29, 32.36], [-2.38, 3.42, 30.31], [-0.79, 5.66, 30.31], [-1.58, 1.17, 30.31], [0.01, 3.42, 30.31], [0.8, 4.54, 28.26], [-0.79, 2.29, 28.26], [-1.58, 4.54, 28.26], [-3.17, 2.29, 28.26], [-2.38, 3.42, 26.22], [-0.79, 5.66, 26.22], [-1.58, 1.17, 26.22], [0.01, 3.42, 26.22], [-2.38, 6.79, 36.46], [-3.97, 4.54, 36.46], [1.6, 2.29, 36.46], [0.01, 0.04, 36.46], [0.8, 1.17, 34.41], [2.39, 3.42, 34.41], [-4.76, 3.42, 34.41], [-3.17, 5.66, 34.41], [-2.38, 6.79, 32.36], [-3.97, 4.54, 32.36], [1.6, 2.29, 32.36], [0.01, 0.04, 32.36], [0.8, 1.17, 30.31], [2.39, 3.42, 30.31], [-4.76, 3.42, 30.31], [-3.17, 5.66, 30.31], [-2.38, 6.79, 28.26], [-3.97, 4.54, 28.26], [1.6, 2.29, 28.26], [0.01, 0.04, 28.26], [0.8, 1.17, 26.22], [2.39, 3.42, 26.22], [-4.76, 3.42, 26.22], [-3.17, 5.66, 26.22]], "relaxed_positions_A": [[-1.59, 6.96, 6.97], [-3.18, 3.36, 6.74], [-3.18, 4.51, 8.3], [-1.59, 5.61, 8.34], [-1.59, 6.75, 9.95], [-3.18, 7.88, 9.92], [-3.18, 4.5, 11.52], [-1.59, 5.62, 11.52], [-1.59, 6.74, 13.11], [-3.18, 7.87, 13.11], [0.0, 4.5, 14.7], [-1.59, 5.62, 14.7], [-1.59, 6.74, 16.29], [-3.18, 3.37, 16.29], [-3.18, 4.5, 17.88], [-1.59, 5.62, 17.88], [-1.59, 6.74, 19.46], [-3.18, 7.87, 19.46], [-3.19, 4.5, 21.03], [-1.6, 5.6, 21.04], [-1.64, 6.73, 22.63], [-3.18, 7.89, 22.63], [-3.15, 4.2, 24.2], [-1.71, 5.65, 24.24], [1.59, 2.47, 6.97], [-3.18, 7.86, 6.74], [0.0, 0.02, 8.3], [-4.77, 5.61, 8.34], [1.59, 2.26, 9.95], [0.0, 3.38, 9.92], [0.0, 0.0, 11.52], [-4.77, 5.62, 11.52], [1.59, 2.25, 13.11], [0.0, 3.37, 13.11], [-3.18, 4.5, 14.7], [-4.77, 5.62, 14.7], [1.59, 2.25, 16.29], [-3.18, 7.87, 16.29], [0.0, 0.0, 17.88], [-4.77, 5.62, 17.88], [-4.77, 6.74, 19.48], [0.0, 3.37, 19.46], [3.19, 4.5, 21.05], [-4.77, 5.64, 21.09], [-4.75, 6.75, 22.72], [0.01, 3.39, 22.64], [-3.15, 8.97, 24.26], [-4.65, 5.59, 24.3], [-1.59, 2.47, 6.97], [0.0, 3.36, 6.74], [0.0, 4.51, 8.3], [1.59, 5.61, 8.34], [-1.59, 2.26, 9.95], [-3.18, 3.38, 9.92], [0.0, 4.5, 11.52], [-1.59, 1.12, 11.52], [-1.59, 2.25, 13.11], [-3.18, 3.37, 13.11], [3.18, 4.5, 14.7], [1.59, 5.62, 14.7], [-1.59, 2.25, 16.29], [0.0, 3.37, 16.29], [0.0, 4.5, 17.88], [-1.59, 1.12, 17.88], [-1.59, 2.26, 19.45], [-3.18, 3.37, 19.45], [0.01, 4.51, 21.04], [-1.58, 1.12, 21.02], [-1.55, 2.25, 22.59], [-3.19, 3.29, 22.55], [-0.03, 4.59, 24.16], [-1.56, 1.14, 24.13], [0.74, 4.91, 36.43], [-0.85, 2.66, 36.43], [-1.65, 4.91, 36.43], [-3.23, 2.66, 36.43], [-2.44, 3.79, 34.38], [-0.85, 6.03, 34.38], [-1.65, 1.54, 34.38], [-0.06, 3.79, 34.38], [0.74, 4.91, 32.33], [-0.85, 2.66, 32.33], [-1.65, 4.91, 32.33], [-3.23, 2.66, 32.33], [-2.44, 3.78, 30.31], [-0.85, 6.03, 30.33], [-1.65, 1.53, 30.34], [-0.05, 3.79, 30.32], [0.77, 4.93, 28.32], [-0.88, 2.63, 28.35], [-1.63, 4.92, 28.29], [-3.26, 2.63, 28.32], [-2.46, 3.73, 26.42], [-0.85, 5.99, 26.2], [-1.63, 1.55, 26.03], [-0.07, 3.72, 26.5], [-2.44, 7.16, 36.43], [-4.03, 4.91, 36.43], [1.53, 2.66, 36.43], [-0.06, 0.41, 36.43], [0.74, 1.54, 34.38], [2.33, 3.79, 34.38], [-4.82, 3.79, 34.38], [-3.23, 6.03, 34.38], [-2.44, 7.16, 32.33], [-4.03, 4.91, 32.33], [1.53, 2.66, 32.33], [-0.06, 0.41, 32.33], [0.74, 1.53, 30.32], [2.33, 3.79, 30.31], [-4.82, 3.79, 30.28], [-3.23, 6.03, 30.3], [-2.47, 7.13, 28.22], [-3.99, 4.94, 28.22], [1.53, 2.64, 28.3], [-0.03, 0.44, 28.28], [0.81, 1.56, 26.23], [2.34, 3.78, 26.38], [-4.8, 3.76, 26.33], [-3.19, 6.14, 25.75]], "largest_force_eV_per_A": 0.073}, "run_times": ["structure search with the learned potential PET-MAD and D3 (120 atoms): 225 s on 16 vCPUs (AMD EPYC).", "r²SCAN+rVV10 potentials and edges of a bulk crystal in our DFT code (2 atoms): 6 s on 16 vCPUs (AMD EPYC).", "HSE06 band edges of a bulk crystal in our DFT code (2 atoms): 4 s on 16 vCPUs (AMD EPYC).", "r²SCAN+rVV10 relaxation of a slab in our DFT code, 3 runs (48 to 120 atoms): 65 to 1,785 s each on 16 vCPUs (AMD EPYC, Intel Xeon).", "r²SCAN+rVV10 single point of a slab in our DFT code (120 atoms): 376 s on 60 vCPUs (AMD EPYC).", "r²SCAN+rVV10 single point of a slab in our DFT code, 2 runs (48 to 72 atoms): 47 to 107 s each on 16 vCPUs (AMD EPYC)."]}